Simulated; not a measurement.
{"material": "Cmcm MgTi₂O₅(001) on Ibam SiSe₂(100)", "family": "junctions of semiconductors and insulators", "design": {"substrate": "SiSe2", "film": "MgTi2O5", "fit": 1}, "method": "One abrupt interface between two stoichiometric slabs in vacuum, at 0 K, with the film strained to the substrate. Indices are on the axes of each space group's standard setting. Each crystal was relaxed beforehand in r²SCAN+rVV10 in VASP. The learned potential PET-MAD ranked its faces and endings, and with D3 chose the arrangement, and but for magnetic metals and some other magnets set the film's thinning and inner displacements and each slab's far face, which DFT holds as they are. r²SCAN+rVV10 in our DFT code (PAW, 480 eV, dipole correction) relaxed up to 6 Å on each side of the interface, and the same atoms of each slab alone, for up to three pairs of endings. The values are those of the pair with the highest work of separation less the cost of its two cuts, which is the potential's less what the bare slabs gain in DFT. Band edges are those of the unstrained bulk crystals in HSE06, plus any spin–orbit shift from r²SCAN in VASP, lined up by the atoms' potentials in each slab's middle, and followed to the interface along any field there.", "check_against_measurements": {"summary": "The valence offsets were compared with published measurements on 103 pairs, whatever face was measured, and the conduction offsets on 40, many of them derived from measured gaps. They were 0.91 and 0.93 eV off (root mean square). Half of the valence offsets were within 0.38 eV, but 19 missed by over 1 eV, and the worst by 3.9 eV. Sorted afterwards, those with a face that is said to be made neutral by a partly filled plane, or with a warning of a field, did no better than predicting no change, and those with a gap of over 6 eV were about 1.2 eV off. The work and the dipole are unchecked. About a fifth of the library was added after this comparison: most of its magnets, ordered alloys and semimetals, every crystal of over 24 atoms, and those with Pr, Nd or a noble gas.", "properties": {"valence offset": {"bar": "missed, with a mean error in a change of 0.92 eV, against a bar of 0.35 and 1.76 for predicting no change", "least_change_taken_as_resolved": "0.95 eV"}, "conduction offset": {"bar": "missed, with a mean error in a change of 0.70 eV, against a bar of 0.35 and 1.42 for predicting no change", "least_change_taken_as_resolved": "0.95 eV"}}}, "known_limit": "Our DFT code often warns that a k-mesh, which is shifted off Γ, lacks the crystal's symmetry. For 107 bulk crystals with that warning, the HSE06 gaps were within 0.1 eV of VASP's. Its effect on the slabs is untested.", "warnings": ["Nothing tests how far the two crystals would react in time, or whether this interface could be grown. Other faces, endings or oxygen contents can give very different values."], "substrate": {"formula": "SiSe2", "space_group": "Ibam", "lattice_lengths_A": [6.008, 9.642, 5.851], "face": "(100)", "cells_in_the_ending": 1, "outer_planes_before_relaxing": "Se₂, Si₂ at 1.3 Å, Se₂ at 2.6 Å", "on_the_relaxed_bare_face": "each element's outermost atom lies at a depth of 0.0 Å for Se and 1.3 Å for Si", "hse06_gap_eV": 2.66, "r2scan_rvv10_gap_without_spin_orbit_coupling_eV": 2.04, "spin_orbit_coupling_included": true, "bare_ionisation_energy_eV": 6.21, "bare_electron_affinity_eV": 3.55}, "film": {"formula": "MgTi2O5", "space_group": "Cmcm", "lattice_lengths_A": [3.732, 9.705, 9.969], "face": "(001)", "cells_in_the_ending": 1, "outer_planes_before_relaxing": "MgO, O at 1.4 Å, TiO at 1.8 Å", "on_the_relaxed_bare_face": "each element's outermost atom lies at a depth of 0.0 Å for O, 0.1 Å for Mg and 1.7 Å for Ti", "note": "The lattice lengths are the unstrained crystal's, and the bare levels the strained film's.", "hse06_gap_eV": 4.45, "r2scan_rvv10_gap_without_spin_orbit_coupling_eV": 3.23, "spin_orbit_coupling_included": false, "bare_ionisation_energy_eV": 6.12, "bare_electron_affinity_eV": 1.67}, "fit": "6 cells of MgTi₂O₅(001) on 2 of SiSe₂(100), with [010] along [010], in 112.8 Å² and 264 atoms; the film is strained by +4.5% and −0.7% in the plane and −1.3% along its normal", "values": {"valence_offset_eV": 0.16, "conduction_offset_eV": 1.95, "work_of_separation_J_per_m2": 0.19, "shortest_distance_across_A": 2.87, "interface_dipole_eV": 0.07, "alignment": "staggered (type II), with the lower conduction edge in SiSe₂ and the higher valence edge in MgTi₂O₅"}, "standard_errors": {"valence_offset_eV": 0.85, "conduction_offset_eV": 0.85, "interface_dipole_eV": 0.13, "shortest_distance_across_A": 0.04}, "definitions": {"valence_offset_eV": "The film's valence edge less the substrate's.", "conduction_offset_eV": "The film's conduction edge less the substrate's.", "work_of_separation_J_per_m2": "The energy to part the interface into two relaxed slabs, with the film still strained.", "shortest_distance_across_A": "The shortest distance between an atom of the substrate and one of the film.", "interface_dipole_eV": "How far joining raises the film's levels against the substrate's, from where a common vacuum level puts them.", "standard_errors": "Rough allowances for tied endings, a field in a slab, charge in r²SCAN's bands or a semimetal's gap on the k-mesh. They aren't statistical, and leave out the method's own error."}, "search": ["the learned potential PET-MAD, with D3's dispersion, relaxed 32 placings of 2 pairs of endings, and has a work of separation of 0.28 J/m² for this one", "SiSe₂ ends, before relaxing and in one cell of its face, in Se₂, Si₂ at 1.3 Å, Se₂ at 2.6 Å", "MgTi₂O₅ ends, before relaxing and in one cell of its face, in MgO, O at 1.4 Å, TiO at 1.8 Å"], "other_endings": ["in the same DFT with MgTi₂O₅ ending in O, TiO at 0.5 Å, TiO at 1.8 Å, O at 2.3 Å, which ranks 0.00 J/m² behind: valence offset −1.54 eV, conduction offset +0.26 eV, dipole +0.33 eV and work of separation 0.19 J/m², with a bare ionisation energy of 8.08 eV for MgTi₂O₅ and O–Se nearest across (its joined cell's furthest atom, of Se, moved 0.99 Å)", "another pair of endings ties with the first, in this ranking or in the potential's alone, so its values could have come first"], "bonding": "shortest distance across 2.87 Å (Mg–Se, the film's atom first); contacts within 1.17 times their covalent radii and 0.7 Å of both atoms' shortest: Mg–Se 2.7 per nm² at 2.87–2.97 Å", "structure": {"cell_A": [[0.0, 9.642, 0.0], [-11.702, 0.0, 0.0], [0.0, 0.0, 51.84]], "symbols": "Se Se Si Si Se Se Se Se Si Si Se Se Se Se Si Si Se Se Se Se Si Si Se Se Se Se Si Si Se Se Se Se Si Si Se Se Se Se Si Si Se Se Se Se Si Si Se Se Se Se Si Si Se Se Se Se Si Si Se Se Se Se Si Si Se Se Se Se Si Si Se Se O Ti O O Ti O Mg O O Ti O O Ti O Mg O O Ti O O Ti O Mg O O Ti O O Ti O Mg O O Ti O O Ti O Mg O O Ti O O Ti O Mg O O Ti O O Ti O Mg O O Ti O O Ti O Mg O O Ti O O Ti O Mg O O Ti O O Ti O Mg O O Ti O O Ti O Mg O O Ti O O Ti O Mg O O Ti O O Ti O Mg O O Ti O O Ti O Mg O O Ti O O Ti O Mg O O Ti O O Ti O Mg O O Ti O O Ti O Mg O O Ti O O Ti O Mg O O Ti O O Ti O Mg O O Ti O O Ti O Mg O O Ti O O Ti O Mg O O Ti O O Ti O Mg O O Ti O O Ti O Mg O O Ti O O Ti O Mg O", "substrate_atoms": 72, "positions_from_the_learned_potential_A": [[-11.69, 3.61, 6.69], [-2.92, 6.03, 6.71], [-1.45, 4.81, 7.97], [-4.38, 4.81, 7.97], [-11.69, 6.03, 9.23], [-2.91, 3.58, 9.21], [-2.93, 8.45, 9.76], [-0.0, 1.19, 9.76], [-4.39, 0.0, 11.05], [-1.46, 9.64, 11.05], [-2.93, 1.2, 12.32], [-5.85, 8.45, 12.32], [-5.85, 3.62, 12.76], [-2.93, 6.02, 12.76], [-1.46, 4.82, 14.05], [-4.39, 4.82, 14.05], [-5.85, 6.02, 15.33], [-2.93, 3.62, 15.33], [-2.93, 8.45, 15.77], [-5.85, 1.2, 15.77], [-4.39, 0.0, 17.05], [-1.46, 0.0, 17.05], [-2.93, 1.2, 18.33], [-5.85, 8.45, 18.33], [-5.85, 3.62, 18.77], [-2.93, 6.02, 18.77], [-1.46, 4.82, 20.04], [-4.39, 4.82, 20.04], [-5.85, 6.01, 21.33], [-2.93, 3.65, 21.35], [-2.98, 8.34, 21.98], [-5.69, 1.41, 22.12], [-4.45, 9.51, 23.28], [-1.5, 9.52, 23.28], [-2.98, 0.8, 24.79], [-6.16, 8.29, 24.2], [-5.84, 3.61, 6.69], [-8.77, 6.03, 6.71], [-7.3, 4.81, 7.97], [-10.23, 4.81, 7.97], [-5.84, 6.03, 9.23], [-8.76, 3.58, 9.21], [-8.78, 8.45, 9.76], [-5.85, 1.19, 9.76], [-10.24, 0.0, 11.05], [-7.31, 9.64, 11.05], [-8.78, 1.2, 12.32], [0.0, 8.45, 12.32], [0.0, 3.62, 12.76], [-8.78, 6.02, 12.76], [-7.31, 4.82, 14.05], [-10.24, 4.82, 14.05], [0.0, 6.02, 15.33], [-8.78, 3.62, 15.33], [-8.78, 8.45, 15.77], [0.0, 1.2, 15.77], [-10.24, 0.0, 17.05], [-7.31, 0.0, 17.05], [-8.78, 1.2, 18.33], [0.0, 8.45, 18.33], [0.0, 3.62, 18.77], [-8.78, 6.02, 18.77], [-7.32, 4.82, 20.04], [-10.24, 4.82, 20.04], [-0.0, 6.01, 21.33], [-8.78, 3.65, 21.35], [-8.83, 8.89, 21.56], [-0.26, 1.4, 22.12], [-10.27, 0.18, 23.04], [-7.38, 0.2, 23.04], [-8.83, 1.3, 24.43], [-11.5, 8.28, 24.21], [-2.99, 0.48, 45.15], [-4.94, 6.94, 44.46], [-2.99, 7.44, 44.57], [-4.94, 8.77, 43.43], [-3.0, 9.13, 43.51], [-4.94, 6.15, 42.85], [-4.94, 7.7, 41.53], [-2.99, 8.44, 41.59], [-4.94, 6.19, 40.24], [-2.99, 9.26, 39.76], [-4.94, 8.79, 39.72], [-2.99, 7.53, 38.5], [-4.94, 7.06, 38.46], [-2.99, 0.49, 37.98], [-2.99, 8.64, 36.65], [-4.94, 7.88, 36.65], [-2.99, 0.49, 35.32], [-4.94, 7.06, 34.84], [-2.99, 7.53, 34.8], [-4.94, 8.79, 33.58], [-2.99, 9.26, 33.54], [-4.94, 6.19, 33.06], [-4.95, 7.68, 31.72], [-2.99, 8.44, 31.75], [-4.96, 6.17, 30.42], [-2.99, 9.28, 29.95], [-4.94, 8.81, 29.9], [-2.99, 7.52, 28.75], [-4.93, 7.09, 28.59], [-2.99, 0.51, 28.12], [-2.99, 8.58, 26.99], [-4.9, 7.99, 26.96], [-4.94, 5.31, 45.15], [-6.9, 2.12, 44.46], [-4.94, 2.62, 44.57], [-6.89, 3.95, 43.43], [-4.95, 4.31, 43.51], [-6.89, 1.33, 42.85], [-6.89, 2.88, 41.53], [-4.94, 3.62, 41.59], [-6.89, 1.37, 40.24], [-4.94, 4.44, 39.76], [-6.89, 3.97, 39.72], [-4.94, 2.71, 38.5], [-6.89, 2.24, 38.46], [-4.94, 5.31, 37.98], [-4.94, 3.82, 36.65], [-6.89, 3.06, 36.65], [-4.94, 5.31, 35.32], [-6.89, 2.24, 34.84], [-4.94, 2.71, 34.8], [-6.89, 3.97, 33.58], [-4.94, 4.44, 33.54], [-6.89, 1.37, 33.06], [-6.9, 2.85, 31.7], [-4.94, 3.61, 31.75], [-6.91, 1.35, 30.38], [-4.96, 4.47, 29.94], [-6.89, 3.98, 29.89], [-4.94, 2.67, 28.73], [-6.89, 2.26, 28.56], [-4.93, 5.32, 28.1], [-4.93, 3.72, 27.03], [-6.88, 3.2, 26.91], [-6.89, 0.48, 45.15], [-8.85, 6.94, 44.46], [-6.89, 7.44, 44.57], [-8.84, 8.77, 43.43], [-6.9, 9.13, 43.51], [-8.84, 6.15, 42.85], [-8.84, 7.7, 41.53], [-6.89, 8.44, 41.59], [-8.84, 6.19, 40.24], [-6.89, 9.26, 39.76], [-8.84, 8.79, 39.72], [-6.89, 7.53, 38.5], [-8.84, 7.06, 38.46], [-6.89, 0.49, 37.98], [-6.89, 8.64, 36.65], [-8.84, 7.88, 36.65], [-6.89, 0.49, 35.32], [-8.84, 7.06, 34.84], [-6.89, 7.53, 34.8], [-8.84, 8.79, 33.58], [-6.89, 9.26, 33.54], [-8.84, 6.19, 33.06], [-8.84, 7.67, 31.7], [-6.89, 8.44, 31.74], [-8.84, 6.17, 30.39], [-6.89, 9.28, 29.92], [-8.84, 8.8, 29.88], [-6.89, 7.51, 28.7], [-8.84, 7.1, 28.54], [-6.88, 0.5, 28.06], [-6.87, 8.55, 26.94], [-8.84, 8.0, 26.9], [-8.84, 5.31, 45.15], [-10.8, 2.12, 44.46], [-8.84, 2.62, 44.57], [-10.79, 3.95, 43.43], [-8.85, 4.31, 43.51], [-10.8, 1.33, 42.85], [-10.79, 2.88, 41.53], [-8.84, 3.62, 41.59], [-10.79, 1.37, 40.24], [-8.84, 4.44, 39.76], [-10.79, 3.97, 39.72], [-8.84, 2.71, 38.5], [-10.79, 2.24, 38.46], [-8.84, 5.31, 37.98], [-8.84, 3.82, 36.65], [-10.79, 3.06, 36.65], [-8.84, 5.31, 35.32], [-10.79, 2.24, 34.84], [-8.84, 2.71, 34.8], [-10.79, 3.97, 33.58], [-8.84, 4.44, 33.54], [-10.79, 1.37, 33.06], [-10.78, 2.85, 31.7], [-8.84, 3.62, 31.74], [-10.77, 1.35, 30.38], [-8.85, 4.48, 29.92], [-10.79, 3.99, 29.89], [-8.84, 2.67, 28.69], [-10.78, 2.26, 28.56], [-8.84, 5.32, 28.07], [-8.84, 3.72, 26.98], [-10.8, 3.2, 26.91], [-10.79, 0.48, 45.15], [-1.04, 6.94, 44.46], [-10.79, 7.44, 44.57], [-1.04, 8.77, 43.43], [-10.8, 9.13, 43.51], [-1.04, 6.15, 42.85], [-1.04, 7.7, 41.53], [-10.79, 8.44, 41.59], [-1.04, 6.19, 40.24], [-10.79, 9.26, 39.76], [-1.04, 8.79, 39.72], [-10.79, 7.53, 38.5], [-1.04, 7.06, 38.46], [-10.79, 0.49, 37.98], [-10.79, 8.64, 36.65], [-1.04, 7.88, 36.65], [-10.79, 0.49, 35.32], [-1.04, 7.06, 34.84], [-10.79, 7.53, 34.8], [-1.04, 8.79, 33.58], [-10.79, 9.26, 33.54], [-1.04, 6.19, 33.06], [-1.03, 7.68, 31.72], [-10.78, 8.44, 31.74], [-1.03, 6.17, 30.42], [-10.79, 9.28, 29.92], [-1.04, 8.81, 29.9], [-10.79, 7.52, 28.7], [-1.04, 7.09, 28.59], [-10.8, 0.5, 28.06], [-10.81, 8.55, 26.94], [-1.07, 7.98, 26.96], [-1.04, 5.31, 45.15], [-2.99, 2.12, 44.46], [-1.04, 2.62, 44.57], [-2.99, 3.95, 43.43], [-1.05, 4.31, 43.51], [-2.99, 1.33, 42.85], [-2.99, 2.88, 41.53], [-1.04, 3.62, 41.59], [-2.99, 1.37, 40.24], [-1.04, 4.44, 39.76], [-2.99, 3.97, 39.72], [-1.04, 2.71, 38.5], [-2.99, 2.24, 38.46], [-1.04, 5.31, 37.98], [-1.04, 3.82, 36.65], [-2.99, 3.06, 36.65], [-1.04, 5.31, 35.32], [-2.99, 2.24, 34.84], [-1.04, 2.71, 34.8], [-2.99, 3.97, 33.58], [-1.04, 4.44, 33.54], [-2.99, 1.37, 33.06], [-2.99, 2.86, 31.72], [-1.03, 3.61, 31.75], [-2.99, 1.36, 30.42], [-1.04, 4.47, 29.94], [-2.99, 3.99, 29.91], [-1.04, 2.67, 28.73], [-2.98, 2.28, 28.62], [-1.05, 5.32, 28.1], [-1.04, 3.72, 27.03], [-2.99, 3.19, 26.94]], "relaxed_positions_A": [[-11.69, 3.61, 6.69], [-2.92, 6.03, 6.71], [-1.45, 4.81, 7.97], [-4.38, 4.81, 7.97], [-11.69, 6.03, 9.23], [-2.91, 3.58, 9.21], [-2.93, 8.45, 9.76], [-0.0, 1.19, 9.76], [-4.39, 0.0, 11.05], [-1.46, 9.64, 11.05], [-2.93, 1.2, 12.32], [-5.85, 8.45, 12.32], [-5.85, 3.62, 12.76], [-2.93, 6.02, 12.76], [-1.46, 4.82, 14.05], [-4.39, 4.82, 14.05], [-5.85, 6.02, 15.33], [-2.93, 3.62, 15.33], [-2.93, 8.45, 15.77], [-5.85, 1.2, 15.77], [-4.39, 0.0, 17.05], [-1.46, 0.0, 17.05], [-2.93, 1.2, 18.33], [-5.85, 8.45, 18.33], [-5.85, 3.62, 18.77], [-2.93, 6.02, 18.77], [-1.46, 4.82, 20.05], [-4.39, 4.83, 20.05], [-5.86, 6.02, 21.33], [-2.93, 3.65, 21.35], [-2.97, 8.36, 22.01], [-5.7, 1.38, 22.09], [-4.43, 9.54, 23.31], [-1.5, 9.54, 23.31], [-2.97, 0.87, 24.78], [-6.12, 8.29, 24.22], [-5.84, 3.61, 6.69], [-8.77, 6.03, 6.71], [-7.3, 4.81, 7.97], [-10.23, 4.81, 7.97], [-5.84, 6.03, 9.23], [-8.76, 3.58, 9.21], [-8.78, 8.45, 9.76], [-5.85, 1.19, 9.76], [-10.24, 0.0, 11.05], [-7.31, 9.64, 11.05], [-8.78, 1.2, 12.32], [0.0, 8.45, 12.32], [0.0, 3.62, 12.76], [-8.78, 6.02, 12.76], [-7.31, 4.82, 14.05], [-10.24, 4.82, 14.05], [0.0, 6.02, 15.33], [-8.78, 3.62, 15.33], [-8.78, 8.45, 15.77], [0.0, 1.2, 15.77], [-10.24, 0.0, 17.05], [-7.31, 0.0, 17.05], [-8.78, 1.2, 18.33], [0.0, 8.45, 18.33], [0.0, 3.62, 18.77], [-8.78, 6.02, 18.77], [-7.31, 4.82, 20.05], [-10.24, 4.82, 20.05], [0.0, 6.02, 21.33], [-8.78, 3.64, 21.35], [-8.82, 8.82, 21.57], [-0.23, 1.37, 22.09], [-10.26, 0.15, 23.04], [-7.37, 0.16, 23.04], [-8.82, 1.29, 24.4], [-11.51, 8.29, 24.22], [-2.99, 0.48, 45.14], [-4.94, 6.94, 44.45], [-2.99, 7.44, 44.56], [-4.94, 8.77, 43.43], [-2.99, 9.13, 43.51], [-4.94, 6.15, 42.85], [-4.94, 7.7, 41.53], [-2.99, 8.44, 41.58], [-4.94, 6.19, 40.23], [-2.99, 9.26, 39.75], [-4.94, 8.79, 39.72], [-2.99, 7.53, 38.49], [-4.94, 7.06, 38.46], [-2.99, 0.49, 37.98], [-2.99, 8.64, 36.65], [-4.94, 7.88, 36.65], [-2.99, 0.49, 35.31], [-4.94, 7.06, 34.83], [-2.99, 7.53, 34.8], [-4.94, 8.79, 33.57], [-2.99, 9.26, 33.54], [-4.94, 6.19, 33.06], [-4.94, 7.67, 31.72], [-2.99, 8.44, 31.73], [-4.94, 6.17, 30.4], [-2.99, 9.27, 29.95], [-4.94, 8.8, 29.9], [-2.99, 7.51, 28.74], [-4.93, 7.08, 28.6], [-2.99, 0.51, 28.1], [-2.99, 8.55, 27.02], [-4.91, 7.99, 26.94], [-4.94, 5.3, 45.14], [-6.89, 2.12, 44.45], [-4.94, 2.62, 44.56], [-6.89, 3.95, 43.43], [-4.95, 4.31, 43.51], [-6.89, 1.33, 42.85], [-6.89, 2.88, 41.53], [-4.94, 3.62, 41.58], [-6.89, 1.37, 40.23], [-4.94, 4.44, 39.75], [-6.89, 3.97, 39.72], [-4.94, 2.71, 38.49], [-6.89, 2.24, 38.46], [-4.94, 5.31, 37.98], [-4.94, 3.82, 36.65], [-6.89, 3.06, 36.65], [-4.94, 5.31, 35.31], [-6.89, 2.24, 34.83], [-4.94, 2.71, 34.8], [-6.89, 3.97, 33.57], [-4.94, 4.44, 33.54], [-6.89, 1.37, 33.06], [-6.89, 2.85, 31.71], [-4.94, 3.62, 31.73], [-6.9, 1.35, 30.38], [-4.94, 4.45, 29.94], [-6.89, 3.98, 29.88], [-4.94, 2.68, 28.71], [-6.89, 2.26, 28.57], [-4.94, 5.33, 28.08], [-4.94, 3.73, 27.01], [-6.88, 3.18, 26.9], [-6.89, 0.48, 45.14], [-8.84, 6.94, 44.45], [-6.89, 7.44, 44.56], [-8.84, 8.77, 43.43], [-6.9, 9.13, 43.51], [-8.84, 6.15, 42.85], [-8.84, 7.7, 41.53], [-6.89, 8.44, 41.58], [-8.84, 6.19, 40.23], [-6.89, 9.26, 39.75], [-8.84, 8.79, 39.72], [-6.89, 7.53, 38.49], [-8.84, 7.06, 38.46], [-6.89, 0.49, 37.98], [-6.89, 8.64, 36.65], [-8.84, 7.88, 36.65], [-6.89, 0.49, 35.31], [-8.84, 7.06, 34.83], [-6.89, 7.53, 34.8], [-8.84, 8.79, 33.57], [-6.89, 9.26, 33.54], [-8.84, 6.19, 33.06], [-8.84, 7.67, 31.71], [-6.89, 8.45, 31.73], [-8.84, 6.17, 30.39], [-6.89, 9.27, 29.94], [-8.84, 8.8, 29.88], [-6.89, 7.51, 28.71], [-8.84, 7.09, 28.57], [-6.88, 0.51, 28.06], [-6.88, 8.55, 26.99], [-8.84, 7.99, 26.91], [-8.84, 5.3, 45.14], [-10.79, 2.12, 44.45], [-8.84, 2.62, 44.56], [-10.79, 3.95, 43.43], [-8.85, 4.31, 43.51], [-10.79, 1.33, 42.85], [-10.79, 2.88, 41.53], [-8.84, 3.62, 41.58], [-10.79, 1.37, 40.23], [-8.84, 4.44, 39.75], [-10.79, 3.97, 39.72], [-8.84, 2.71, 38.49], [-10.79, 2.24, 38.46], [-8.84, 5.31, 37.98], [-8.84, 3.82, 36.65], [-10.79, 3.06, 36.65], [-8.84, 5.31, 35.31], [-10.79, 2.24, 34.83], [-8.84, 2.71, 34.8], [-10.79, 3.97, 33.57], [-8.84, 4.44, 33.54], [-10.79, 1.37, 33.06], [-10.78, 2.85, 31.71], [-8.84, 3.62, 31.73], [-10.78, 1.35, 30.38], [-8.84, 4.46, 29.94], [-10.79, 3.98, 29.88], [-8.84, 2.68, 28.7], [-10.79, 2.26, 28.57], [-8.84, 5.33, 28.07], [-8.84, 3.72, 27.0], [-10.79, 3.17, 26.9], [-10.79, 0.48, 45.14], [-1.04, 6.94, 44.45], [-10.79, 7.44, 44.56], [-1.04, 8.77, 43.43], [-10.8, 9.13, 43.51], [-1.04, 6.15, 42.85], [-1.04, 7.7, 41.53], [-10.79, 8.44, 41.58], [-1.04, 6.19, 40.23], [-10.79, 9.26, 39.75], [-1.04, 8.79, 39.72], [-10.79, 7.53, 38.49], [-1.04, 7.06, 38.46], [-10.79, 0.49, 37.98], [-10.79, 8.64, 36.65], [-1.04, 7.88, 36.65], [-10.79, 0.49, 35.31], [-1.04, 7.06, 34.83], [-10.79, 7.53, 34.8], [-1.04, 8.79, 33.57], [-10.79, 9.26, 33.54], [-1.04, 6.19, 33.06], [-1.03, 7.67, 31.72], [-10.79, 8.45, 31.73], [-1.03, 6.17, 30.4], [-10.79, 9.27, 29.94], [-1.03, 8.8, 29.9], [-10.79, 7.51, 28.71], [-1.04, 7.08, 28.6], [-10.8, 0.51, 28.06], [-10.8, 8.55, 26.99], [-1.06, 7.99, 26.94], [-1.04, 5.3, 45.14], [-2.99, 2.12, 44.45], [-1.04, 2.62, 44.56], [-2.99, 3.95, 43.43], [-1.04, 4.31, 43.51], [-2.99, 1.33, 42.85], [-2.99, 2.88, 41.53], [-1.04, 3.62, 41.58], [-2.99, 1.37, 40.23], [-1.04, 4.44, 39.75], [-2.99, 3.97, 39.72], [-1.04, 2.71, 38.49], [-2.99, 2.24, 38.46], [-1.04, 5.31, 37.98], [-1.04, 3.82, 36.65], [-2.99, 3.06, 36.65], [-1.04, 5.31, 35.31], [-2.99, 2.24, 34.83], [-1.04, 2.71, 34.8], [-2.99, 3.97, 33.57], [-1.04, 4.44, 33.54], [-2.99, 1.37, 33.06], [-2.99, 2.86, 31.72], [-1.03, 3.62, 31.73], [-2.99, 1.36, 30.4], [-1.03, 4.45, 29.94], [-2.99, 3.98, 29.89], [-1.04, 2.68, 28.71], [-2.99, 2.27, 28.6], [-1.04, 5.33, 28.08], [-1.04, 3.73, 27.01], [-2.99, 3.18, 26.92]], "largest_force_eV_per_A": 0.037}, "run_times": ["structure search with the learned potential PET-MAD and D3 (264 atoms): 733 s on 16 vCPUs (AMD EPYC).", "r²SCAN+rVV10 potentials and edges of a bulk crystal in our DFT code, 2 runs (6 to 16 atoms): 6 to 15 s each on 16 vCPUs (AMD EPYC, Intel Xeon).", "HSE06 band edges of a bulk crystal in our DFT code, 2 runs (6 to 16 atoms): 11 to 21 s each on 16 vCPUs (AMD EPYC, Intel Xeon).", "r²SCAN+rVV10 relaxation of a slab in our DFT code, 5 runs (72 to 264 atoms): 64 to 2,083 s each on 16 vCPUs (Intel Xeon).", "r²SCAN+rVV10 single point of a slab in our DFT code, 5 runs (72 to 264 atoms): 40 to 419 s each on 16 vCPUs (Intel Xeon)."]}